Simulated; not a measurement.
{"material": "P-3m1 La₂O₃(0001) on Pnma YF₃(101)", "family": "junctions of semiconductors and insulators", "design": {"substrate": "YF3", "film": "La2O3", "fit": 1}, "method": "One abrupt interface between two stoichiometric slabs in vacuum, at 0 K, with the film strained to the substrate. Indices are on the axes of each space group's standard setting. Each crystal was relaxed beforehand in r²SCAN+rVV10 in VASP. The learned potential PET-MAD ranked its faces and endings, and with D3 chose the arrangement, and but for magnetic metals and some other magnets set the film's thinning and inner displacements and each slab's far face, which DFT holds as they are. r²SCAN+rVV10 in our DFT code (PAW, 480 eV, dipole correction) relaxed up to 6 Å on each side of the interface, and the same atoms of each slab alone, for up to three pairs of endings. The values are those of the pair with the highest work of separation less the cost of its two cuts, which is the potential's less what the bare slabs gain in DFT. Band edges are those of the unstrained bulk crystals in HSE06, plus any spin–orbit shift from r²SCAN in VASP, lined up by the atoms' potentials in each slab's middle, and followed to the interface along any field there.", "check_against_measurements": {"summary": "The valence offsets were compared with published measurements on 103 pairs, whatever face was measured, and the conduction offsets on 40, many of them derived from measured gaps. They were 0.91 and 0.93 eV off (root mean square). Half of the valence offsets were within 0.38 eV, but 19 missed by over 1 eV, and the worst by 3.9 eV. Sorted afterwards, those with a face that is said to be made neutral by a partly filled plane, or with a warning of a field, did no better than predicting no change, and those with a gap of over 6 eV were about 1.2 eV off. The work and the dipole are unchecked. About a fifth of the library was added after this comparison: most of its magnets, ordered alloys and semimetals, every crystal of over 24 atoms, and those with Pr, Nd or a noble gas.", "properties": {"valence offset": {"bar": "missed, with a mean error in a change of 0.92 eV, against a bar of 0.35 and 1.76 for predicting no change", "least_change_taken_as_resolved": "0.95 eV"}, "conduction offset": {"bar": "missed, with a mean error in a change of 0.70 eV, against a bar of 0.35 and 1.42 for predicting no change", "least_change_taken_as_resolved": "0.95 eV"}}}, "warnings": ["Nothing tests how far the two crystals would react in time, or whether this interface could be grown. Other faces, endings or oxygen contents can give very different values."], "caution": "Some of these results are doubtful; see the notes after them.", "substrate": {"formula": "YF3", "space_group": "Pnma", "lattice_lengths_A": [6.37, 6.835, 4.34], "face": "(101)", "cells_in_the_ending": 1, "outer_planes_before_relaxing": "F, F at 0.6 Å, F₂ at 1.0 Å, Y at 1.3 Å (the cut goes through a plane of F₂, and leaves it partly filled, with F)", "on_the_relaxed_bare_face": "each element's outermost atom lies at a depth of 0.0 Å for F and 1.3 Å for Y", "hse06_gap_eV": 10.31, "r2scan_rvv10_gap_without_spin_orbit_coupling_eV": 8.72, "spin_orbit_coupling_included": true, "bare_ionisation_energy_eV": 10.91, "bare_electron_affinity_eV": 0.59}, "film": {"formula": "La2O3", "space_group": "P-3m1", "lattice_lengths_A": [3.924, 3.924, 6.077], "face": "(0001)", "cells_in_the_ending": 1, "outer_planes_before_relaxing": "O, La at 0.7 Å, O at 2.1 Å", "on_the_relaxed_bare_face": "each element's outermost atom lies at a depth of 0.0 Å for O and 0.6 Å for La", "note": "The lattice lengths are the unstrained crystal's, and the bare levels the strained film's.", "hse06_gap_eV": 5.27, "r2scan_rvv10_gap_without_spin_orbit_coupling_eV": 4.18, "spin_orbit_coupling_included": true, "bare_ionisation_energy_eV": 6.43, "bare_electron_affinity_eV": 1.16}, "fit": "4 cells of La₂O₃(0001) on 1 of YF₃(101), with [1-100] along [010], in 52.7 Å² and 156 atoms; the film is strained by +0.6% and −1.8% in the plane and +1.0% along its normal", "values": {"valence_offset_eV": 3.79, "conduction_offset_eV": -1.25, "work_of_separation_J_per_m2": 1.19, "shortest_distance_across_A": 2.15, "interface_dipole_eV": -0.69, "alignment": "straddling (type I), with the lower conduction edge in La₂O₃ and the higher valence edge in La₂O₃"}, "standard_errors": {}, "definitions": {"valence_offset_eV": "The film's valence edge less the substrate's.", "conduction_offset_eV": "The film's conduction edge less the substrate's.", "work_of_separation_J_per_m2": "The energy to part the interface into two relaxed slabs, with the film still strained.", "shortest_distance_across_A": "The shortest distance between an atom of the substrate and one of the film.", "interface_dipole_eV": "How far joining raises the film's levels against the substrate's, from where a common vacuum level puts them."}, "search": ["the learned potential PET-MAD, with D3's dispersion, relaxed 32 placings, and has a work of separation of 1.36 J/m² for this one", "YF₃ ends, before relaxing and in one cell of its face, in F, F at 0.6 Å, F₂ at 1.0 Å, Y at 1.3 Å (the cut goes through a plane of F₂, and leaves it partly filled, with F)", "La₂O₃ ends, before relaxing and in one cell of its face, in O, La at 0.7 Å, O at 2.1 Å"], "other_endings": [], "bonding": "shortest distance across 2.15 Å (O–Y, the film's atom first); contacts within 1.17 times their covalent radii and 0.7 Å of both atoms' shortest: O–Y 3.8 per nm² at 2.15–2.28 Å, La–F 11.4 per nm² at 2.49–2.85 Å", "structure": {"cell_A": [[6.835, 0.0, 0.0], [0.0, 7.708, 0.0], [0.0, 0.0, 53.76]], "symbols": "F F F F Y Y F F F F Y Y F F F F F F F F Y Y F F F F Y Y F F F F F F F F Y Y F F F F Y Y F F F F F F F F Y Y F F F F Y Y F F F F F F F F Y Y F F F F Y Y F F F F F F F F Y Y F F F F Y Y F F F F O La O La O O La O La O O La O La O O La O La O O La O La O O La O La O O La O La O O La O La O O La O La O O La O La O O La O La O O La O La O", "substrate_atoms": 96, "positions_from_the_learned_potential_A": [[1.71, 5.77, 7.21], [1.71, 2.04, 7.75], [3.79, 0.32, 7.97], [6.47, 0.32, 7.97], [1.71, 4.05, 8.55], [1.71, 7.63, 8.64], [3.89, 3.42, 8.77], [6.36, 3.42, 8.76], [3.09, 5.75, 9.33], [0.33, 5.75, 9.33], [5.13, 1.41, 9.32], [5.13, 4.99, 9.94], [2.98, 1.25, 10.16], [0.44, 1.25, 10.16], [5.13, 7.21, 10.55], [1.71, 3.67, 10.74], [5.13, 2.98, 11.11], [1.71, 7.03, 11.44], [3.86, 5.31, 11.77], [6.39, 5.31, 11.77], [1.71, 1.48, 12.03], [1.71, 5.08, 12.55], [3.86, 0.91, 12.58], [6.39, 0.91, 12.58], [2.99, 3.23, 12.95], [0.43, 3.23, 12.95], [5.13, 6.76, 13.02], [5.13, 2.6, 13.47], [2.99, 6.51, 13.79], [0.43, 6.51, 13.79], [5.13, 4.8, 14.19], [1.71, 1.16, 14.34], [5.13, 0.53, 14.8], [1.71, 4.6, 14.95], [3.85, 2.89, 15.34], [6.4, 2.89, 15.34], [1.71, 6.79, 15.67], [1.71, 2.63, 16.12], [3.85, 6.17, 16.19], [6.4, 6.17, 16.19], [2.99, 0.78, 16.54], [0.43, 0.78, 16.54], [5.13, 4.32, 16.61], [5.13, 0.16, 17.06], [2.99, 4.06, 17.38], [0.43, 4.06, 17.38], [5.13, 2.35, 17.77], [1.71, 6.43, 17.92], [5.13, 5.79, 18.38], [1.71, 2.16, 18.54], [3.85, 0.45, 18.93], [6.4, 0.45, 18.93], [1.71, 4.35, 19.25], [1.71, 0.19, 19.7], [3.85, 3.72, 19.77], [6.4, 3.72, 19.77], [2.99, 6.05, 20.12], [0.43, 6.05, 20.12], [5.13, 1.88, 20.19], [5.13, 5.42, 20.64], [2.99, 1.62, 20.97], [0.43, 1.62, 20.97], [5.13, 7.62, 21.36], [1.71, 3.98, 21.51], [5.13, 3.35, 21.97], [1.71, 7.42, 22.12], [3.85, 5.71, 22.52], [6.4, 5.71, 22.52], [1.71, 1.91, 22.84], [1.7, 5.46, 23.27], [3.84, 1.31, 23.36], [6.42, 1.3, 23.33], [2.98, 3.62, 23.73], [0.44, 3.6, 23.74], [5.12, 7.17, 23.72], [5.13, 3.0, 24.21], [2.95, 6.92, 24.49], [0.41, 6.92, 24.57], [5.14, 5.19, 24.92], [1.74, 1.53, 25.31], [5.2, 1.01, 25.46], [1.66, 5.06, 25.8], [3.83, 3.23, 26.14], [6.44, 3.28, 26.19], [1.76, 7.25, 26.42], [1.73, 3.15, 27.22], [3.95, 6.78, 26.71], [6.52, 6.68, 27.05], [2.98, 1.14, 27.69], [0.49, 1.25, 27.6], [5.12, 4.84, 27.2], [5.17, 0.75, 27.71], [3.0, 4.79, 27.97], [0.16, 4.49, 28.41], [4.92, 2.98, 28.48], [4.85, 6.27, 28.94], [6.2, 2.82, 46.55], [5.04, 4.75, 45.91], [3.96, 2.83, 44.36], [6.27, 2.82, 42.85], [5.11, 4.75, 42.17], [6.28, 2.82, 40.4], [5.11, 4.75, 39.73], [3.99, 2.82, 38.22], [6.29, 2.82, 36.71], [5.12, 4.75, 36.04], [6.27, 2.84, 34.17], [5.07, 4.73, 33.51], [3.76, 2.56, 32.16], [6.59, 2.86, 30.48], [5.34, 4.68, 31.08], [6.2, 6.68, 46.55], [5.04, 0.9, 45.91], [3.96, 6.68, 44.36], [6.27, 6.68, 42.85], [5.11, 0.9, 42.17], [6.28, 6.68, 40.4], [5.11, 0.9, 39.73], [3.99, 6.68, 38.22], [6.29, 6.68, 36.71], [5.12, 0.9, 36.04], [6.29, 6.66, 34.1], [5.03, 0.9, 33.56], [3.78, 6.91, 32.12], [6.6, 6.66, 30.64], [5.41, 0.88, 29.86], [2.79, 4.75, 46.55], [1.63, 6.68, 45.91], [0.54, 4.76, 44.36], [2.85, 4.75, 42.85], [1.69, 6.68, 42.17], [2.86, 4.75, 40.4], [1.69, 6.68, 39.73], [0.57, 4.75, 38.22], [2.87, 4.75, 36.71], [1.7, 6.68, 36.04], [2.91, 4.76, 34.32], [1.78, 6.68, 33.59], [1.18, 4.77, 31.9], [3.03, 4.86, 30.45], [1.8, 6.79, 29.66], [2.79, 0.9, 46.55], [1.63, 2.82, 45.91], [0.54, 0.9, 44.36], [2.85, 0.9, 42.85], [1.69, 2.83, 42.17], [2.86, 0.9, 40.4], [1.69, 2.82, 39.73], [0.57, 0.9, 38.22], [2.87, 0.9, 36.71], [1.7, 2.82, 36.04], [2.86, 0.9, 34.38], [1.76, 2.82, 33.57], [0.8, 0.99, 31.88], [2.96, 0.94, 30.52], [1.9, 2.86, 29.5]], "relaxed_positions_A": [[1.71, 5.77, 7.21], [1.71, 2.04, 7.75], [3.79, 0.32, 7.97], [6.47, 0.32, 7.97], [1.71, 4.05, 8.55], [1.71, 7.63, 8.64], [3.89, 3.42, 8.77], [6.36, 3.42, 8.76], [3.09, 5.75, 9.33], [0.33, 5.75, 9.33], [5.13, 1.41, 9.32], [5.13, 4.99, 9.94], [2.98, 1.25, 10.16], [0.44, 1.25, 10.16], [5.13, 7.21, 10.55], [1.71, 3.67, 10.74], [5.13, 2.98, 11.11], [1.71, 7.03, 11.44], [3.86, 5.31, 11.77], [6.39, 5.31, 11.77], [1.71, 1.48, 12.03], [1.71, 5.08, 12.55], [3.86, 0.91, 12.58], [6.39, 0.91, 12.58], [2.99, 3.23, 12.95], [0.43, 3.23, 12.95], [5.13, 6.76, 13.02], [5.13, 2.6, 13.47], [2.99, 6.51, 13.79], [0.43, 6.51, 13.79], [5.13, 4.8, 14.19], [1.71, 1.16, 14.34], [5.13, 0.53, 14.8], [1.71, 4.6, 14.95], [3.85, 2.89, 15.34], [6.4, 2.89, 15.34], [1.71, 6.79, 15.67], [1.71, 2.63, 16.12], [3.85, 6.17, 16.19], [6.4, 6.17, 16.19], [2.99, 0.78, 16.54], [0.43, 0.78, 16.54], [5.13, 4.32, 16.61], [5.13, 0.16, 17.06], [2.99, 4.06, 17.38], [0.43, 4.06, 17.38], [5.13, 2.35, 17.77], [1.71, 6.43, 17.92], [5.13, 5.79, 18.38], [1.71, 2.16, 18.54], [3.85, 0.45, 18.93], [6.4, 0.45, 18.93], [1.71, 4.35, 19.25], [1.71, 0.19, 19.7], [3.85, 3.72, 19.77], [6.4, 3.72, 19.77], [2.99, 6.05, 20.12], [0.43, 6.05, 20.12], [5.13, 1.88, 20.19], [5.13, 5.42, 20.64], [2.99, 1.62, 20.97], [0.43, 1.62, 20.97], [5.13, 7.62, 21.36], [1.71, 3.98, 21.51], [5.13, 3.35, 21.97], [1.71, 7.42, 22.12], [3.85, 5.71, 22.52], [6.4, 5.71, 22.52], [1.71, 1.91, 22.84], [1.7, 5.45, 23.31], [3.85, 1.3, 23.34], [6.42, 1.29, 23.32], [2.98, 3.61, 23.72], [0.43, 3.59, 23.72], [5.12, 7.16, 23.73], [5.13, 2.98, 24.22], [2.94, 6.92, 24.48], [0.41, 6.92, 24.56], [5.14, 5.18, 24.89], [1.75, 1.51, 25.27], [5.2, 1.0, 25.45], [1.67, 5.06, 25.76], [3.82, 3.23, 26.1], [6.44, 3.28, 26.15], [1.76, 7.25, 26.43], [1.73, 3.14, 27.21], [3.95, 6.76, 26.67], [6.52, 6.66, 27.01], [2.99, 1.13, 27.65], [0.48, 1.24, 27.56], [5.12, 4.82, 27.18], [5.17, 0.71, 27.7], [3.01, 4.78, 27.94], [0.16, 4.48, 28.36], [4.93, 2.95, 28.42], [4.85, 6.27, 28.89], [6.22, 2.82, 46.53], [5.06, 4.74, 45.89], [3.97, 2.82, 44.34], [6.28, 2.82, 42.83], [5.12, 4.75, 42.15], [6.29, 2.82, 40.39], [5.12, 4.74, 39.72], [4.0, 2.82, 38.2], [6.3, 2.82, 36.69], [5.13, 4.75, 36.03], [6.29, 2.83, 34.12], [5.08, 4.72, 33.49], [3.78, 2.57, 32.11], [6.57, 2.85, 30.47], [5.32, 4.68, 31.01], [6.22, 6.67, 46.53], [5.06, 0.89, 45.89], [3.97, 6.68, 44.34], [6.28, 6.67, 42.83], [5.12, 0.89, 42.15], [6.29, 6.67, 40.39], [5.12, 0.89, 39.72], [4.0, 6.67, 38.2], [6.3, 6.67, 36.69], [5.13, 0.89, 36.03], [6.3, 6.65, 34.04], [5.05, 0.9, 33.54], [3.78, 6.88, 32.07], [6.58, 6.65, 30.64], [5.39, 0.87, 29.84], [2.8, 4.74, 46.53], [1.64, 6.67, 45.89], [0.55, 4.75, 44.34], [2.86, 4.74, 42.83], [1.7, 6.67, 42.15], [2.87, 4.74, 40.39], [1.71, 6.67, 39.72], [0.58, 4.74, 38.2], [2.88, 4.74, 36.69], [1.71, 6.67, 36.03], [2.92, 4.75, 34.28], [1.8, 6.67, 33.58], [1.15, 4.75, 31.86], [3.02, 4.86, 30.43], [1.77, 6.79, 29.62], [2.8, 0.89, 46.53], [1.64, 2.82, 45.89], [0.55, 0.9, 44.34], [2.86, 0.89, 42.83], [1.7, 2.82, 42.15], [2.87, 0.89, 40.39], [1.71, 2.82, 39.72], [0.58, 0.89, 38.2], [2.88, 0.89, 36.69], [1.71, 2.82, 36.03], [2.87, 0.89, 34.34], [1.77, 2.82, 33.56], [0.79, 0.98, 31.86], [2.95, 0.93, 30.5], [1.88, 2.85, 29.46]], "largest_force_eV_per_A": 0.05}, "notes_on_the_results": {"warnings": ["YF₃'s bare levels, and so the dipole, are those of its partly filled plane, and may be far from a real surface's. So may the line-up, where the crystals hardly bond."]}, "run_times": ["structure search with the learned potential PET-MAD and D3 (156 atoms): 352 s on 16 vCPUs (AMD EPYC).", "r²SCAN+rVV10 potentials and edges of a bulk crystal in our DFT code, 2 runs (5 to 16 atoms): 5 to 6 s each on 16 vCPUs (AMD EPYC).", "HSE06 band edges of a bulk crystal in our DFT code, 2 runs (5 to 16 atoms): 7 to 9 s each on 16 vCPUs (AMD EPYC, Intel Xeon).", "r²SCAN+rVV10 relaxation of a slab in our DFT code, 3 runs (60 to 156 atoms): 34 to 368 s each on 16 vCPUs (AMD EPYC, Intel Xeon).", "r²SCAN+rVV10 single point of a slab in our DFT code, 3 runs (60 to 156 atoms): 88 to 171 s each on 16 vCPUs (AMD EPYC, Intel Xeon)."]}